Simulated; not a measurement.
{"formula": "MgPtCm2O6", "space_group": "P2_1/c", "property": "magnetic ground state among collinear orders", "method": {"name": "r²SCAN", "program": "dft", "known_error": "On compounds of Ce, Yb and the actinides in our tests, it told rightly whether a magnet has a net moment or is an antiferromagnet in 29 of 41, and gave moments to 30 of 43 that have no magnetic order."}, "notes": ["The moments are spins alone, and a site's is that within a sphere whose radius is about 0.4 of its atom's shortest bond.", "The values with spin–orbit coupling rest on a further run, with no atom moved and the spins started along c. All the others leave it out.", "Nearly all the compounds of Cm from which the hull is built are copies of like elements' compounds, so a missing competing phase is likelier than usual.", "The gap in r²SCAN is typically 20 to 30% too narrow, by our tests.", "With spin–orbit coupling a gap in r²SCAN is usually too narrow, so it needn't be nearer the real one than the gap without."], "caution": "Some of these results are doubtful; see the notes after them.", "values": {"magnetic_order": "antiferromagnetic", "kind_of_order_is_decided_in_this_method": true, "net_moment_μB_per_formula_unit": 0.0, "site_moments_μB": {"Cm": [6.38, -6.38]}, "with_spin_orbit": {"sizes_of_spin_moments_μB": {"Cm": 6.2}}, "without_it_on_the_same_k_points": {"sizes_of_spin_moments_μB": {"Cm": 6.38}}, "list_of_orders": [{"order": "the ground state's order (spins opposed in all of the Cm–Cm pairs at 3.82 Å, all at 3.96 Å, all at 3.98 Å and none at 5.22 Å)", "energy_meV_per_magnetic_atom": -10.2}, {"order": "spins opposed in half of the Cm–Cm pairs at 3.82 Å, all at 3.96 Å, all at 3.98 Å and half at 5.22 Å", "energy_meV_per_magnetic_atom": -7.0}, {"order": "spins opposed in all of the Cm–Cm pairs at 3.82 Å, none at 3.96 Å, none at 3.98 Å and all at 5.22 Å", "energy_meV_per_magnetic_atom": -6.4}, {"order": "spins opposed in all of the Cm–Cm pairs at 3.82 Å, all at 3.96 Å, none at 3.98 Å and half at 5.22 Å", "energy_meV_per_magnetic_atom": -6.3}, {"order": "parallel spins", "energy_meV_per_magnetic_atom": 0}]}, "structure": {"cell": {"a": 5.44, "b": 5.703, "c": 9.496, "beta": 124.74}, "sites": [["Mg", "2a", 0, 0, 0], ["Pt", "2d", 0.5, 0, 0.5], ["Cm", "4e", 0.2661, 0.0623, 0.7494], ["O", "4e", 0.1509, 0.0319, 0.2521], ["O", "4e", 0.2513, 0.6993, 0.0516], ["O", "4e", 0.3593, 0.2038, 0.0528]], "relaxed_in": "r²SCAN", "starting_structure": "a guess, made by putting other elements into another crystal's structure, with its cell estimated from like compounds, by learned potentials and a fit to DFT's volumes"}, "ground_state": {"method": "r²SCAN", "program": "dft", "energy_above_hull_meV_per_atom": 0}, "notes_on_the_results": {"notes": ["By their coarse meshes of k-points, the list's energies can be several meV off.", "Spins are opposed in all of the Cm–Cm pairs at 3.82 Å and in all at 3.96 Å. The spins form alternating (011) layers, 2.3 Å apart. The pairs that O bridges at over 140° are Cm–O–Cm at 5.22 Å (157 to 158°), all parallel.", "This is the lowest state found from 13 collinear starts. The list's distances and energies, per Cm, are from rougher runs with fewer k-points, on the structure relaxed from parallel spins. With the full k-points, and relaxed only where that promised a gain, this state lies 10.2 meV per Cm below parallel spins. Relaxing this order promised next to no gain, so its structure is the one to which the parallel start relaxed. The list leaves out further states, from −6.2 up."]}}